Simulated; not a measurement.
{"property": "ideal compressive strength", "host": "CdTe", "host_structure": "zinc-blende", "load": "compression along [1 1 0]", "series": ["Ideal strengths of zinc-blende CdTe", "The ideal strength of zinc-blende crystals in compression along [1 1 0]"], "definition": "The crystal is shortened along [1 1 0], which is z, with its atoms and the other five stresses relaxed. The stress and strain along z count as positive in compression. The x axis is along [0 0 1]. The ideal strength is the first peak of the true stress against the engineering strain, along a path that keeps the cell's periodicity and the symmetry that the load leaves. It is an upper bound for a crystal with no defects, and real ones usually fail far below it.", "method": "r²SCAN, PBEsol and RPBE each relaxed the crystal and followed its own path, in VASP 6.6.1 (a patched build), in a cell of 2 atoms with 3,456 k-points and Gaussian smearing of 0.1 eV. All values are from plane waves to 600 eV and the PAW datasets Cd_GW and Te (but Te_GW in HSE06). Stresses were corrected for the basis's Pulay stress. An optimiser of ours relaxed whatever the load's symmetry leaves free, until what was left should change the stress by about 1% or 0.02 GPa, though a point, even the peak, can be some 6% high where the crystal is about to give way. The highest point was then nudged, within that symmetry, and relaxed again more tightly. A fall of under 2% or 0.03 GPa isn't counted as a peak. The peak is the highest calculated point, so its strain can be off by half a step, and its stress can be about 2% low. HSE06 is a single point at r²SCAN's peak, on 108 k-points. Its stress is the slope of its energy along that path, with r²SCAN's change to the finer mesh added, so it only estimates its own peak. The runs had no spin, and at the highest stress a start from parallel moments found no lower state. r²SCAN's path was tested near its highest stress, and further back if it was unstable there. The test took the phonons by finite displacements (Phonopy), at the 16 wavevectors of a supercell of 32 atoms with 32 k-points, and long waves in every direction from the elastic constants under that stress. It misses instabilities at other wavevectors, and any that has healed by that strain. Wavevectors are in the conventional cell's reciprocal vectors. Gaps are those on the k-mesh. There is no spin–orbit coupling, zero-point motion or temperature.", "known_errors": "Values of this sort haven't been checked against measurements. In a sample of cases, a finer k-mesh with less smearing moved most peaks by under 1%, but several metals' by up to 7%. Where a curve pauses, the mesh can also decide whether that pause counts as the first peak, and so change the value severalfold. Single points in a second code, our DFT code, on the same structures gave most peak stresses within 2%, and all over 1 GPa within 6%. Where PBEsol's peak was estimated in the same way as HSE06's, as a test, it missed that functional's own by 1% at the median, but by over 10% in a few cases.", "peak_stress_GPa": {"r2SCAN": 14.2, "PBEsol": 11.3, "RPBE": 10.6, "HSE06": 14.3}, "agreement": "The methods span 3.7 GPa, or 29% of their mean size.", "strain_at_the_peak_percent": {"r2SCAN": 22.0, "PBEsol": 21.0, "RPBE": 22.0}, "how_the_path_ends": {"r2SCAN, PBEsol and RPBE": "The stress passes through a smooth peak."}, "earlier_instability": "In r²SCAN the path becomes unstable at about 11.3% strain and 5.56 GPa, which is 39% of its highest stress, by a long elastic wave that runs along about (0, 0, 1) in x, y and z and moves the atoms along (0, 1, 0). Beyond that the crystal would leave this path. It may fail there, or turn into a less symmetric form that carries more, which wasn't followed.", "peak_stress_over_modulus_under_this_load_r2SCAN": 0.355, "unstrained_crystal": {"space_group": "F-43m (216)", "conventional_cell_to_which_the_indices_refer": {"r2SCAN": {"a_ang": 6.554}, "PBEsol": {"a_ang": 6.489}, "RPBE": {"a_ang": 6.717}}, "modulus_under_this_load_from_the_elastic_constants_r2SCAN_GPa": 40, "the_same_from_a_parabola_through_the_path's_first_three_points_r2SCAN_GPa": 40, "structure_r2SCAN": {"cell_ang": [[3.277, -2.317, 2.317], [3.277, 2.317, 2.317], [0.0, 0.0, 4.634]], "atoms_ang": ["Cd 0.000 0.000 0.000", "Te 1.638 0.000 2.317"]}}, "path_r2SCAN": {"columns": ["strain_percent", "stress_GPa", "energy_meV_per_atom", "volume_change_percent", "strain_along_x_percent", "strain_along_y_percent", "the_Cd–Te_bond_that_stretches_most_ang", "gap_eV"], "rows": ["0.0 | 0.0 | 0.0 | 0.0 | 0.0 | 0.0 | 2.838 | 1.16", "0.8 | 0.32 | 0.3 | -0.3 | 0.5 | 0.0 | 2.834 | 1.14", "2.0 | 0.82 | 1.8 | -0.7 | 1.3 | 0.0 | 2.829 | 1.1", "4.0 | 1.7 | 7.4 | -1.5 | 2.6 | 0.0 | 2.821 | 1.01", "6.0 | 2.64 | 17.3 | -2.4 | 3.8 | 0.1 | 2.815 | 0.9", "8.0 | 3.65 | 31.7 | -3.3 | 4.9 | 0.2 | 2.811 | 0.76", "10.0 | 4.76 | 51.2 | -4.3 | 6.0 | 0.3 | 2.809 | 0.58", "12.0 | 6.01 | 76.5 | -5.4 | 7.0 | 0.5 | 2.807 | 0.38", "14.0 | 7.41 | 108.4 | -6.6 | 8.0 | 0.6 | 2.807 | 0.13", "16.0 | 9.04 | 147.7 | -7.8 | 8.9 | 0.8 | 2.807 | 0.0", "18.0 | 10.7 | 195.8 | -9.0 | 9.9 | 1.0 | 2.813 | 0.01", "20.0 | 12.7 | 253.4 | -10.2 | 10.8 | 1.4 | 2.816 | 0.0", "22.0 | 14.2 | 320.6 | -11.0 | 11.8 | 2.0 | 2.828 | 0.0", "24.0 | 13.6 | 392.4 | -11.1 | 12.8 | 3.7 | 2.855 | 0.0"]}, "tests_of_stability_r2SCAN": {"columns": ["strain_percent", "lowest_phonon", "stiffness_of_the_softest_long_wave_GPa"], "rows": ["8.0 | 0.78 THz at q = (0.5, 0.5, 0) | 2.8", "10.0 | 0.69 THz at q = (0.5, 0.5, 0) | 1.1", "12.0 | 0.55 THz at q = (0.5, 0.5, 0) | -0.6", "14.0 | 0.28 THz at q = (0.5, 0.5, 0) | -2.6", "22.0 | 1.24i THz at q = (0.5, 0.5, 0) | -11.0"]}, "path_PBEsol_strain_percent_and_stress_GPa": "0.0 0.0; 0.8 0.32; 2.0 0.82; 4.0 1.69; 6.0 2.58; 8.0 3.54; 10.0 4.58; 12.0 5.7; 14.0 7.02; 16.0 8.31; 18.0 9.83; 20.0 11.0; 21.0 11.3; 22.0 11.1; 24.0 6.08", "path_RPBE_strain_percent_and_stress_GPa": "0.0 0.0; 0.8 0.29; 2.0 0.73; 4.0 1.52; 6.0 2.34; 8.0 3.2; 10.0 4.11; 12.0 5.12; 14.0 6.21; 16.0 7.46; 18.0 8.65; 20.0 9.97; 22.0 10.6; 23.0 10.4; 24.0 9.49", "at_the_highest_stress_r2SCAN": {"space_group": "Imm2 (44)", "stresses_xx_yy_zz_yz_xz_xy_GPa_tension_positive": [0.0, 0.0, -14.2, 0.0, 0.0, 0.0], "bonds_in_the_cell_with_their_lengths_unstrained_and_here_ang": ["2 Cd–Te: 2.84 to 2.83", "2 Cd–Te: 2.84 to 2.79"], "structure": {"cell_ang": [[3.664, -2.364, 1.807], [3.664, 2.364, 1.807], [0.0, 0.0, 3.615]], "atoms_ang": ["Cd -0.171 0.000 0.000", "Te 2.003 0.000 1.807"]}}, "gaps_there_on_HSE06's_mesh_eV": {"HSE06": 0.14, "r2SCAN": 0.04}, "run_times": ["r²SCAN relaxation of the crystal, in VASP (2 atoms): 207 s on 16 vCPUs (AMD EPYC).", "r²SCAN relaxations along the path, in VASP, 2 runs (2 atoms): 360 to 1,260 s each on 16 vCPUs (AMD EPYC).", "r²SCAN single point at the peak, and a trial of moments, in VASP (2 atoms): 220 s on 16 vCPUs (AMD EPYC).", "HSE06 single point at the peak, in VASP (2 atoms): 220 s on 32 vCPUs (AMD EPYC).", "r²SCAN single point at the peak, in VASP (2 atoms): 23 s on 16 vCPUs (Intel Xeon).", "r²SCAN phonons and stiffness of the unstrained crystal, in VASP (32 atoms): 2,375 s on 32 vCPUs (AMD EPYC).", "r²SCAN phonons and stiffness of the strained crystal, in VASP, 5 runs (32 atoms): 3,501 to 4,172 s each on 32 vCPUs (AMD EPYC, Intel Xeon).", "PBEsol relaxation of the crystal, in VASP (2 atoms): 34 s on 16 vCPUs (AMD EPYC).", "PBEsol relaxations along the path, in VASP (2 atoms): 771 s on 16 vCPUs (Intel Xeon).", "RPBE relaxation of the crystal, in VASP (2 atoms): 53 s on 16 vCPUs (AMD EPYC).", "RPBE relaxations along the path, in VASP (2 atoms): 662 s on 16 vCPUs (AMD EPYC)."]}